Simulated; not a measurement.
{"formula": "Pd3In2Se2", "space_group": "R-3m", "property": "orbital make-up of the electronic states", "method": {"name": "r²SCAN, with Löwdin's projections of the states", "program": "our DFT code", "known_error": "In our tests on 61 crystals, our DFT code and VASP agreed within 0.05 eV on a centre and 1 point on a share nine times in ten, but another choice of orbitals often changes a share by 10 to 60% of itself, and typically moves a centre by 0.1 eV, or by 0.3 for an early metal's d and 0.7 for a metal's p."}, "notes": ["Our DFT code projects the states on free atoms' orbitals, made orthogonal by Löwdin's method, and our own script averages over energy, so counts and shares are approximate.", "A shell's centre is the mean energy of the middle 80% of its filled states, over all its element's atoms, and its marks are the means around their 10% and 90% points. Its count includes its share of the bonds, so a formally empty shell has one too.", "Energies are from the Fermi level, and states are counted down to −12 eV, or −17 for In 5s, In 5p and Se 4p. A shell may have gaps between its marks, so its centre is a mean and needn't be a level. Weight in a distant band can pull a mark far out, and the centre too.", "Densities of states are of both spins, and are converged to about 5%, except beside narrow peaks and in dips. Those at the Fermi level are averaged over about 0.1 eV, so beside a steep edge they take in its tail.", "The rest of the states lies in shells that aren't named, such as most elements' outer s, or in no orbital, as between the atoms. Most metals' empty p shells aren't projected on, so their neighbours' counts and shares take in part of that weight.", "These states are calculated without spin–orbit coupling, which would split In 5p and Se 4p."], "structure": {"cell": {"a": 5.779, "c": 14.405}, "sites": [["Pd", "9d", 0.5, 0, 0.5], ["In", "3a", 0, 0, 0], ["In", "3b", 0, 0, 0.5], ["Se", "6c", 0, 0, 0.2916]], "relaxed_in": "r²SCAN", "starting_structure": "a guess, made by putting other elements into another crystal's structure, and relaxing or resizing it with learned potentials"}, "values": {"filled_shells": {"Pd 4d": {"electrons_per_atom": 9.2, "centre_eV": -3.31, "lower_mark_eV": -5.2, "upper_mark_eV": -1.6}, "In 5s": {"electrons_per_atom": 1.4, "centre_eV": -5.12, "lower_mark_eV": -7.3, "upper_mark_eV": -0.7}, "In 5p": {"electrons_per_atom": 1.6, "centre_eV": -3.67, "lower_mark_eV": null, "upper_mark_eV": -0.8}, "Se 4p": {"electrons_per_atom": 4.3, "centre_eV": -3.84, "lower_mark_eV": -6.6, "upper_mark_eV": -1.0}}, "states_at_the_fermi_level_per_eV_per_atom": 0.41, "mean_states_per_eV_per_atom_in_ranges_from_the_fermi_level": {"−1.5 to 0 eV": 0.42, "−0.3 to 0 eV": 0.49, "0 to 0.3 eV": 0.37, "0 to 1.5 eV": 0.3}, "shares_at_the_fermi_level_percent": {"Pd 4d": 41, "Se 4p": 31, "In 5p": 12, "In 5s": 10, "the rest": 5}, "states_at_the_fermi_level_per_eV_per_atom_of_its_element": {"Pd 4d": 0.4, "In 5s": 0.15, "In 5p": 0.17, "Se 4p": 0.46}}, "ground_state": {"method": "r²SCAN", "program": "our DFT code", "energy_above_hull_meV_per_atom": 69, "magnetic_order": "none"}, "notes_on_the_results": {"notes": ["Part of In 5p lies far down, among the s bands, which pull its lower mark down to −9.5 eV, so that isn't given as a value.", "Within 1.5 eV of the Fermi level the density of states, per eV and atom and averaged over about 0.1 eV, is highest (0.59) at the lower end of that range. Within 1.5 eV of the Fermi level it is lowest (0.18) at +0.90 eV."]}, "run_times": {"this_property": ["Our DFT code, r²SCAN single point with density of states (7 atoms, 8×8×8 k-mesh, 14×14×14 k-mesh for the density of states): 18 s on 16 vCPUs (AMD EPYC)."]}}